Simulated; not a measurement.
{"material": "I4₁/amd ZrSiO₄(100) on Pnma SrIn₂O₄(100)", "family": "junctions of semiconductors and insulators", "design": {"substrate": "SrIn2O4", "film": "ZrSiO4", "fit": 1}, "method": "One abrupt interface between two stoichiometric slabs in vacuum, at 0 K, with the film strained to the substrate. Indices are on the axes of each space group's standard setting. Each crystal was relaxed beforehand in r²SCAN+rVV10 in VASP. The learned potential PET-MAD ranked its faces and endings, and with D3 chose the arrangement, and but for magnetic metals and some other magnets set the film's thinning and inner displacements and each slab's far face, which DFT holds as they are. r²SCAN+rVV10 in our DFT code (PAW, 480 eV, dipole correction) relaxed up to 6 Å on each side of the interface, and the same atoms of each slab alone, for up to three pairs of endings. The values are those of the pair with the highest work of separation less the cost of its two cuts, which is the potential's less what the bare slabs gain in DFT. Band edges are those of the unstrained bulk crystals in HSE06, plus any spin–orbit shift from r²SCAN in VASP, lined up by the atoms' potentials in each slab's middle, and followed to the interface along any field there.", "check_against_measurements": {"summary": "The valence offsets were compared with published measurements on 103 pairs, whatever face was measured, and the conduction offsets on 40, many of them derived from measured gaps. They were 0.91 and 0.93 eV off (root mean square). Half of the valence offsets were within 0.38 eV, but 19 missed by over 1 eV, and the worst by 3.9 eV. Sorted afterwards, those with a face that is said to be made neutral by a partly filled plane, or with a warning of a field, did no better than predicting no change, and those with a gap of over 6 eV were about 1.2 eV off. The work and the dipole are unchecked. About a fifth of the library was added after this comparison: most of its magnets, ordered alloys and semimetals, every crystal of over 24 atoms, and those with Pr, Nd or a noble gas.", "properties": {"valence offset": {"bar": "missed, with a mean error in a change of 0.92 eV, against a bar of 0.35 and 1.76 for predicting no change", "least_change_taken_as_resolved": "0.95 eV"}, "conduction offset": {"bar": "missed, with a mean error in a change of 0.70 eV, against a bar of 0.35 and 1.42 for predicting no change", "least_change_taken_as_resolved": "0.95 eV"}}}, "warnings": ["Only those faces of SrIn₂O₄ that have small cells were tried, so it may have one of lower energy.", "Nothing tests how far the two crystals would react in time, or whether this interface could be grown. Other faces, endings or oxygen contents can give very different values."], "substrate": {"formula": "SrIn2O4", "space_group": "Pnma", "lattice_lengths_A": [9.829, 3.275, 11.516], "face": "(100)", "cells_in_the_ending": 1, "outer_planes_before_relaxing": "O, In₂O at 0.4 Å, O at 1.0 Å, O at 1.4 Å", "on_the_relaxed_bare_face": "each element's outermost atom lies at a depth of 0.0 Å for O, 0.4 Å for In and 3.5 Å for Sr", "hse06_gap_eV": 3.49, "r2scan_rvv10_gap_without_spin_orbit_coupling_eV": 2.58, "spin_orbit_coupling_included": true, "bare_ionisation_energy_eV": 7.35, "bare_electron_affinity_eV": 3.86}, "film": {"formula": "ZrSiO4", "space_group": "I4_1/amd", "lattice_lengths_A": [6.605, 6.605, 5.99], "face": "(100)", "cells_in_the_ending": 1, "outer_planes_before_relaxing": "O₂, Zr₂Si₂O₄ at 1.2 Å, O₂ at 2.4 Å", "on_the_relaxed_bare_face": "each element's outermost atom lies at a depth of 0.0 Å for O, 1.1 Å for Si and 1.3 Å for Zr", "note": "The lattice lengths are the unstrained crystal's, and the bare levels the strained film's.", "hse06_gap_eV": 6.49, "r2scan_rvv10_gap_without_spin_orbit_coupling_eV": 5.27, "spin_orbit_coupling_included": true, "bare_ionisation_energy_eV": 9.16, "bare_electron_affinity_eV": 2.67}, "fit": "2 cells of ZrSiO₄(100) on 2 of SrIn₂O₄(100), with [010] along [010], in 75.4 Å² and 256 atoms; the film is strained by −0.9% and −3.9% in the plane and +1.8% along its normal", "values": {"valence_offset_eV": -0.63, "conduction_offset_eV": 2.38, "work_of_separation_J_per_m2": 1.76, "shortest_distance_across_A": 2.11, "interface_dipole_eV": 1.18, "alignment": "straddling (type I), with the lower conduction edge in SrIn₂O₄ and the higher valence edge in SrIn₂O₄"}, "standard_errors": {"work_of_separation_J_per_m2": 0.01, "valence_offset_eV": 0.14, "conduction_offset_eV": 0.14, "interface_dipole_eV": 0.99, "shortest_distance_across_A": 0.06}, "definitions": {"valence_offset_eV": "The film's valence edge less the substrate's.", "conduction_offset_eV": "The film's conduction edge less the substrate's.", "work_of_separation_J_per_m2": "The energy to part the interface into two relaxed slabs, with the film still strained.", "shortest_distance_across_A": "The shortest distance between an atom of the substrate and one of the film.", "interface_dipole_eV": "How far joining raises the film's levels against the substrate's, from where a common vacuum level puts them.", "standard_errors": "Rough allowances for tied endings, a field in a slab, charge in r²SCAN's bands or a semimetal's gap on the k-mesh. They aren't statistical, and leave out the method's own error."}, "search": ["the learned potential PET-MAD, with D3's dispersion, relaxed 30 placings of 3 pairs of endings, and has a work of separation of 1.75 J/m² for this one", "SrIn₂O₄ ends, before relaxing and in one cell of its face, in O, In₂O at 0.4 Å, O at 1.0 Å, O at 1.4 Å", "ZrSiO₄ ends, before relaxing and in one cell of its face, in O₂, Zr₂Si₂O₄ at 1.2 Å, O₂ at 2.4 Å"], "other_endings": ["in the same DFT with SrIn₂O₄ ending in O, Sr₂ at 0.4 Å, O at 0.8 Å, O at 1.7 Å, which ranks 0.01 J/m² behind: valence offset −0.91 eV, conduction offset +2.09 eV, dipole +3.15 eV and work of separation 1.75 J/m², with a bare ionisation energy of 5.09 eV for SrIn₂O₄ and Zr–O nearest across (its joined cell's furthest atom, of Sr, moved 0.47 Å; less sure, for states deep in a bare slab's gap)", "in the same DFT with SrIn₂O₄ ending in Sr, O at 0.4 Å, O at 1.2 Å, In₂O at 1.6 Å (the cut goes through a plane of Sr₂, and leaves it partly filled, with Sr), which ranks 0.71 J/m² behind: valence offset −1.38 eV, conduction offset +1.62 eV, dipole +2.31 eV and work of separation 0.91 J/m², with a bare ionisation energy of 5.46 eV for SrIn₂O₄ and Zr–O nearest across (its joined cell's furthest atom, of Zr, moved 0.60 Å)", "another pair of endings ties with the first, in this ranking or in the potential's alone, so its values could have come first"], "bonding": "shortest distance across 2.11 Å (O–In, the film's atom first); contacts within 1.17 times their covalent radii and 0.7 Å of both atoms' shortest: O–In 5.3 per nm² at 2.11–2.28 Å, Zr–O 5.3 per nm² at 2.22–2.26 Å", "structure": {"cell_A": [[6.55, 0.0, 0.0], [0.0, 11.516, 0.0], [0.0, 0.0, 51.84]], "symbols": "O Sr Sr O O In O In O O In O In O O Sr Sr O O In O In O O In O In O O Sr Sr O O In O In O O In O In O O Sr Sr O O In O In O O In O In O O Sr Sr O O In O In O O In O In O O Sr Sr O O In O In O O In O In O O Sr Sr O O In O In O O In O In O O Sr Sr O O In O In O O In O In O O O Zr Zr Si Si O O O O O O O O Zr Zr Si Si O O O O O O O O Zr Zr Si Si O O O O O O O O Zr Zr Si Si O O O O O O O O Zr Zr Si Si O O O O O O O O Zr Zr Si Si O O O O O O O O Zr Zr Si Si O O O O O O O O Zr Zr Si Si O O O O O O O O Zr Zr Si Si O O O O O O O O Zr Zr Si Si O O O O O O O O Zr Zr Si Si O O O O O O O O Zr Zr Si Si O O O O O O", "substrate_atoms": 112, "positions_from_the_learned_potential_A": [[2.46, 7.84, 6.51], [0.82, 9.39, 6.72], [2.46, 3.89, 7.01], [0.82, 2.05, 7.25], [0.82, 5.4, 7.97], [2.45, 6.97, 8.37], [2.46, 10.64, 8.3], [2.46, 1.25, 8.5], [0.82, 8.21, 9.1], [2.46, 3.24, 9.47], [0.82, 10.22, 9.86], [0.82, 0.82, 9.98], [0.82, 4.53, 10.02], [2.46, 5.98, 10.36], [2.46, 9.62, 11.23], [0.82, 7.52, 11.59], [2.46, 1.76, 11.71], [0.82, 3.83, 12.07], [0.82, 0.24, 12.91], [2.46, 10.29, 13.31], [2.46, 6.62, 13.31], [2.46, 4.48, 13.42], [0.82, 9.01, 13.89], [2.46, 2.5, 14.33], [0.82, 7.04, 14.79], [0.82, 4.9, 14.9], [0.82, 1.22, 14.9], [2.46, 11.28, 15.3], [2.46, 7.68, 16.14], [0.82, 9.76, 16.51], [2.46, 4.0, 16.62], [0.82, 1.93, 16.99], [0.82, 5.52, 17.83], [2.46, 6.98, 18.22], [2.46, 10.66, 18.23], [2.46, 1.28, 18.33], [0.82, 8.26, 18.8], [2.46, 3.25, 19.24], [0.82, 10.24, 19.71], [0.82, 0.86, 19.81], [0.82, 4.53, 19.82], [2.46, 6.0, 20.18], [2.45, 9.59, 21.02], [0.84, 7.51, 21.35], [2.46, 1.75, 21.49], [0.83, 3.98, 21.99], [0.8, 0.13, 22.71], [2.44, 10.24, 23.19], [2.56, 6.55, 23.16], [2.46, 4.44, 23.43], [0.8, 8.92, 23.51], [2.53, 2.41, 23.83], [0.83, 7.1, 24.47], [1.43, 5.21, 25.23], [0.8, 1.23, 24.54], [2.38, 11.32, 25.15], [5.73, 7.84, 6.51], [4.09, 9.39, 6.72], [5.73, 3.89, 7.01], [4.09, 2.05, 7.25], [4.09, 5.4, 7.97], [5.73, 6.97, 8.37], [5.73, 10.64, 8.3], [5.73, 1.25, 8.5], [4.09, 8.21, 9.1], [5.73, 3.24, 9.47], [4.09, 10.22, 9.86], [4.09, 0.82, 9.98], [4.09, 4.53, 10.02], [5.73, 5.98, 10.36], [5.73, 9.62, 11.23], [4.09, 7.52, 11.59], [5.73, 1.76, 11.71], [4.09, 3.83, 12.07], [4.09, 0.24, 12.91], [5.73, 10.29, 13.31], [5.73, 6.62, 13.31], [5.73, 4.48, 13.42], [4.09, 9.01, 13.89], [5.73, 2.5, 14.33], [4.09, 7.04, 14.79], [4.09, 4.9, 14.9], [4.09, 1.22, 14.9], [5.73, 11.28, 15.3], [5.73, 7.68, 16.14], [4.09, 9.76, 16.51], [5.73, 4.0, 16.62], [4.09, 1.93, 16.99], [4.09, 5.52, 17.83], [5.73, 6.98, 18.22], [5.73, 10.66, 18.23], [5.73, 1.28, 18.33], [4.09, 8.26, 18.8], [5.73, 3.25, 19.24], [4.09, 10.24, 19.71], [4.09, 0.86, 19.81], [4.09, 4.53, 19.82], [5.74, 6.0, 20.19], [5.73, 9.6, 21.03], [4.11, 7.5, 21.37], [5.72, 1.7, 21.46], [4.08, 3.96, 21.95], [4.07, 0.15, 22.74], [5.69, 10.22, 23.19], [5.8, 6.55, 23.18], [5.69, 4.4, 23.33], [4.05, 8.89, 23.49], [5.78, 2.34, 23.76], [4.11, 7.09, 24.56], [4.63, 5.05, 25.12], [4.09, 1.23, 24.65], [5.59, 11.2, 25.19], [5.24, 4.64, 45.33], [1.96, 5.65, 45.32], [1.96, 1.51, 44.06], [5.24, 3.02, 44.06], [5.24, 0.05, 44.24], [1.96, 4.49, 44.24], [4.05, 1.16, 44.25], [3.15, 3.37, 44.24], [6.42, 1.16, 44.25], [0.78, 3.37, 44.25], [1.96, 5.4, 42.87], [5.24, 4.89, 42.87], [1.96, 1.94, 41.99], [5.24, 2.6, 41.99], [5.24, 4.45, 40.77], [1.96, 0.09, 40.77], [1.96, 2.97, 40.76], [5.24, 1.57, 40.76], [0.74, 4.01, 40.76], [6.46, 0.53, 40.76], [3.18, 4.01, 40.76], [4.02, 0.53, 40.76], [5.24, 2.58, 39.52], [1.96, 1.95, 39.52], [5.23, 4.83, 38.65], [1.97, 5.46, 38.64], [1.96, 1.55, 37.4], [5.24, 2.98, 37.4], [5.24, 0.09, 37.4], [1.96, 4.45, 37.4], [4.03, 1.14, 37.4], [3.18, 3.4, 37.4], [6.46, 1.14, 37.4], [0.75, 3.4, 37.41], [1.96, 5.46, 36.16], [5.24, 4.83, 36.16], [1.96, 1.95, 35.28], [5.24, 2.58, 35.28], [5.24, 4.43, 34.04], [1.96, 0.1, 34.04], [1.97, 2.97, 34.04], [5.24, 1.57, 34.04], [0.75, 4.02, 34.04], [6.45, 0.52, 34.04], [3.18, 4.02, 34.04], [4.02, 0.52, 34.05], [5.24, 2.58, 32.8], [1.96, 1.95, 32.8], [5.23, 4.83, 31.92], [1.97, 5.46, 31.92], [1.97, 1.54, 30.72], [5.23, 2.99, 30.71], [5.24, 0.08, 30.67], [1.96, 4.44, 30.69], [4.03, 1.12, 30.7], [3.17, 3.4, 30.72], [6.46, 1.13, 30.67], [0.74, 3.4, 30.69], [1.96, 5.46, 29.45], [5.2, 4.85, 29.41], [2.06, 1.92, 28.67], [5.15, 2.6, 28.66], [5.14, 4.41, 27.23], [2.03, 0.06, 27.35], [1.86, 2.95, 27.47], [5.27, 1.55, 27.49], [0.64, 3.97, 27.54], [6.5, 0.52, 27.56], [3.08, 4.0, 27.34], [4.07, 0.48, 27.37], [5.15, 2.51, 26.21], [1.78, 1.91, 26.28], [5.24, 10.4, 45.33], [1.96, 11.41, 45.32], [1.96, 7.27, 44.06], [5.24, 8.78, 44.06], [5.24, 5.8, 44.24], [1.96, 10.24, 44.24], [4.05, 6.92, 44.25], [3.15, 9.13, 44.24], [6.42, 6.92, 44.25], [0.78, 9.13, 44.25], [1.96, 11.16, 42.87], [5.24, 10.65, 42.87], [1.96, 7.7, 41.99], [5.24, 8.36, 41.99], [5.24, 10.21, 40.77], [1.96, 5.84, 40.77], [1.96, 8.73, 40.76], [5.24, 7.33, 40.76], [0.74, 9.77, 40.76], [6.46, 6.28, 40.76], [3.18, 9.77, 40.76], [4.02, 6.29, 40.76], [5.24, 8.34, 39.52], [1.96, 7.71, 39.52], [5.23, 10.59, 38.65], [1.97, 11.22, 38.64], [1.96, 7.31, 37.4], [5.24, 8.74, 37.4], [5.24, 5.85, 37.4], [1.96, 10.2, 37.4], [4.03, 6.9, 37.4], [3.18, 9.16, 37.4], [6.46, 6.9, 37.4], [0.75, 9.15, 37.41], [1.96, 11.22, 36.16], [5.24, 10.59, 36.16], [1.96, 7.71, 35.28], [5.24, 8.34, 35.28], [5.24, 10.19, 34.04], [1.96, 5.86, 34.04], [1.97, 8.73, 34.04], [5.24, 7.32, 34.04], [0.75, 9.78, 34.04], [6.45, 6.28, 34.04], [3.18, 9.78, 34.04], [4.02, 6.27, 34.05], [5.24, 8.34, 32.8], [1.96, 7.71, 32.8], [5.23, 10.59, 31.92], [1.97, 11.22, 31.92], [1.96, 7.3, 30.68], [5.24, 8.74, 30.68], [5.23, 5.84, 30.67], [1.97, 10.19, 30.7], [4.02, 6.91, 30.66], [3.18, 9.13, 30.68], [6.45, 6.89, 30.67], [0.75, 9.14, 30.7], [1.98, 11.16, 29.43], [5.24, 10.57, 29.43], [1.9, 7.69, 28.5], [5.35, 8.37, 28.53], [5.33, 10.22, 27.21], [1.91, 5.77, 27.32], [2.06, 8.69, 27.26], [5.25, 7.31, 27.36], [0.84, 9.75, 27.12], [6.42, 6.24, 27.23], [3.29, 9.72, 27.3], [3.99, 6.3, 27.39], [5.29, 8.23, 26.01], [2.19, 7.65, 26.01]], "relaxed_positions_A": [[2.46, 7.84, 6.51], [0.82, 9.39, 6.72], [2.46, 3.89, 7.01], [0.82, 2.05, 7.25], [0.82, 5.4, 7.97], [2.45, 6.97, 8.37], [2.46, 10.64, 8.3], [2.46, 1.25, 8.5], [0.82, 8.21, 9.1], [2.46, 3.24, 9.47], [0.82, 10.22, 9.86], [0.82, 0.82, 9.98], [0.82, 4.53, 10.02], [2.46, 5.98, 10.36], [2.46, 9.62, 11.23], [0.82, 7.52, 11.59], [2.46, 1.76, 11.71], [0.82, 3.83, 12.07], [0.82, 0.24, 12.91], [2.46, 10.29, 13.31], [2.46, 6.62, 13.31], [2.46, 4.48, 13.42], [0.82, 9.01, 13.89], [2.46, 2.5, 14.33], [0.82, 7.04, 14.79], [0.82, 4.9, 14.9], [0.82, 1.22, 14.9], [2.46, 11.28, 15.3], [2.46, 7.68, 16.14], [0.82, 9.76, 16.51], [2.46, 4.0, 16.62], [0.82, 1.93, 16.99], [0.82, 5.52, 17.83], [2.46, 6.98, 18.22], [2.46, 10.66, 18.23], [2.46, 1.28, 18.33], [0.82, 8.26, 18.8], [2.46, 3.25, 19.24], [0.82, 10.24, 19.71], [0.82, 0.86, 19.81], [0.82, 4.53, 19.82], [2.46, 6.0, 20.18], [2.45, 9.59, 21.02], [0.84, 7.51, 21.35], [2.46, 1.76, 21.49], [0.83, 3.97, 21.99], [0.8, 0.13, 22.7], [2.44, 10.24, 23.18], [2.55, 6.55, 23.16], [2.45, 4.44, 23.43], [0.8, 8.93, 23.51], [2.52, 2.41, 23.84], [0.82, 7.11, 24.48], [1.41, 5.21, 25.23], [0.81, 1.23, 24.53], [2.37, 11.32, 25.16], [5.73, 7.84, 6.51], [4.09, 9.39, 6.72], [5.73, 3.89, 7.01], [4.09, 2.05, 7.25], [4.09, 5.4, 7.97], [5.73, 6.97, 8.37], [5.73, 10.64, 8.3], [5.73, 1.25, 8.5], [4.09, 8.21, 9.1], [5.73, 3.24, 9.47], [4.09, 10.22, 9.86], [4.09, 0.82, 9.98], [4.09, 4.53, 10.02], [5.73, 5.98, 10.36], [5.73, 9.62, 11.23], [4.09, 7.52, 11.59], [5.73, 1.76, 11.71], [4.09, 3.83, 12.07], [4.09, 0.24, 12.91], [5.73, 10.29, 13.31], [5.73, 6.62, 13.31], [5.73, 4.48, 13.42], [4.09, 9.01, 13.89], [5.73, 2.5, 14.33], [4.09, 7.04, 14.79], [4.09, 4.9, 14.9], [4.09, 1.22, 14.9], [5.73, 11.28, 15.3], [5.73, 7.68, 16.14], [4.09, 9.76, 16.51], [5.73, 4.0, 16.62], [4.09, 1.93, 16.99], [4.09, 5.52, 17.83], [5.73, 6.98, 18.22], [5.73, 10.66, 18.23], [5.73, 1.28, 18.33], [4.09, 8.26, 18.8], [5.73, 3.25, 19.24], [4.09, 10.24, 19.71], [4.09, 0.86, 19.81], [4.09, 4.53, 19.82], [5.74, 6.0, 20.19], [5.73, 9.59, 21.03], [4.11, 7.5, 21.37], [5.72, 1.71, 21.46], [4.08, 3.95, 21.95], [4.07, 0.16, 22.74], [5.69, 10.22, 23.18], [5.79, 6.55, 23.18], [5.69, 4.4, 23.33], [4.05, 8.9, 23.49], [5.78, 2.35, 23.77], [4.1, 7.1, 24.57], [4.63, 5.05, 25.12], [4.09, 1.23, 24.64], [5.58, 11.19, 25.2], [5.24, 4.64, 45.33], [1.97, 5.65, 45.33], [1.97, 1.51, 44.06], [5.24, 3.02, 44.06], [5.24, 0.05, 44.24], [1.97, 4.49, 44.24], [4.06, 1.16, 44.25], [3.15, 3.37, 44.24], [6.43, 1.16, 44.25], [0.78, 3.37, 44.25], [1.96, 5.4, 42.87], [5.25, 4.89, 42.87], [1.97, 1.94, 42.0], [5.24, 2.6, 41.99], [5.24, 4.45, 40.77], [1.97, 0.09, 40.77], [1.97, 2.97, 40.76], [5.24, 1.57, 40.76], [0.75, 4.01, 40.76], [6.46, 0.53, 40.76], [3.19, 4.01, 40.76], [4.02, 0.53, 40.76], [5.24, 2.58, 39.52], [1.97, 1.95, 39.52], [5.24, 4.83, 38.65], [1.97, 5.46, 38.65], [1.97, 1.55, 37.4], [5.24, 2.98, 37.4], [5.24, 0.09, 37.4], [1.97, 4.45, 37.4], [4.03, 1.14, 37.4], [3.18, 3.4, 37.4], [6.46, 1.14, 37.41], [0.75, 3.4, 37.41], [1.97, 5.46, 36.16], [5.24, 4.83, 36.16], [1.96, 1.95, 35.29], [5.25, 2.58, 35.28], [5.24, 4.43, 34.04], [1.97, 0.1, 34.04], [1.97, 2.97, 34.04], [5.24, 1.57, 34.04], [0.76, 4.02, 34.04], [6.46, 0.52, 34.04], [3.19, 4.02, 34.04], [4.03, 0.52, 34.05], [5.24, 2.58, 32.8], [1.97, 1.95, 32.8], [5.24, 4.83, 31.92], [1.97, 5.46, 31.92], [1.97, 1.54, 30.72], [5.24, 2.99, 30.71], [5.25, 0.08, 30.67], [1.96, 4.44, 30.69], [4.03, 1.12, 30.7], [3.18, 3.4, 30.73], [6.46, 1.13, 30.68], [0.75, 3.39, 30.69], [1.96, 5.46, 29.45], [5.2, 4.84, 29.41], [2.07, 1.92, 28.67], [5.16, 2.6, 28.66], [5.14, 4.41, 27.23], [2.04, 0.06, 27.34], [1.87, 2.95, 27.48], [5.27, 1.55, 27.49], [0.64, 3.96, 27.54], [6.51, 0.52, 27.55], [3.08, 4.01, 27.34], [4.08, 0.48, 27.38], [5.14, 2.51, 26.21], [1.79, 1.91, 26.28], [5.24, 10.39, 45.33], [1.97, 11.41, 45.33], [1.97, 7.27, 44.06], [5.24, 8.78, 44.06], [5.24, 5.8, 44.24], [1.97, 10.24, 44.24], [4.06, 6.92, 44.25], [3.15, 9.13, 44.24], [6.43, 6.92, 44.25], [0.78, 9.13, 44.25], [1.96, 11.16, 42.87], [5.25, 10.65, 42.87], [1.97, 7.7, 42.0], [5.24, 8.36, 41.99], [5.24, 10.21, 40.77], [1.97, 5.84, 40.77], [1.97, 8.73, 40.76], [5.24, 7.33, 40.76], [0.75, 9.77, 40.76], [6.46, 6.28, 40.76], [3.19, 9.77, 40.76], [4.02, 6.28, 40.76], [5.24, 8.34, 39.52], [1.97, 7.71, 39.52], [5.24, 10.59, 38.65], [1.97, 11.22, 38.65], [1.97, 7.31, 37.4], [5.24, 8.74, 37.4], [5.24, 5.85, 37.4], [1.97, 10.2, 37.4], [4.03, 6.9, 37.4], [3.18, 9.16, 37.4], [6.46, 6.9, 37.41], [0.75, 9.15, 37.41], [1.97, 11.22, 36.16], [5.24, 10.59, 36.16], [1.96, 7.71, 35.29], [5.25, 8.34, 35.28], [5.24, 10.19, 34.04], [1.97, 5.86, 34.04], [1.97, 8.73, 34.04], [5.24, 7.32, 34.04], [0.76, 9.78, 34.04], [6.46, 6.28, 34.04], [3.19, 9.78, 34.04], [4.03, 6.27, 34.05], [5.24, 8.34, 32.8], [1.97, 7.71, 32.8], [5.24, 10.59, 31.92], [1.97, 11.22, 31.92], [1.96, 7.31, 30.68], [5.25, 8.74, 30.68], [5.23, 5.84, 30.66], [1.98, 10.19, 30.69], [4.03, 6.91, 30.66], [3.19, 9.13, 30.68], [6.45, 6.89, 30.67], [0.76, 9.14, 30.71], [1.98, 11.16, 29.43], [5.25, 10.57, 29.43], [1.9, 7.7, 28.5], [5.36, 8.38, 28.53], [5.34, 10.23, 27.2], [1.91, 5.77, 27.32], [2.07, 8.69, 27.26], [5.25, 7.31, 27.37], [0.85, 9.75, 27.11], [6.43, 6.23, 27.25], [3.3, 9.71, 27.3], [3.99, 6.31, 27.4], [5.32, 8.21, 26.0], [2.2, 7.64, 26.01]], "largest_force_eV_per_A": 0.066}, "notes_on_the_results": {"warnings": ["In the slab of ZrSiO₄, the elements' potentials have shifted from the bulk's by amounts that differ by 0.29 eV, and their mean places its edges."]}, "run_times": ["structure search with the learned potential PET-MAD and D3 (256 atoms): 832 s on 16 vCPUs (AMD EPYC).", "r²SCAN+rVV10 potentials and edges of a bulk crystal in our DFT code, 2 runs (12 to 28 atoms): 5 to 10 s each on 16 vCPUs (AMD EPYC).", "HSE06 band edges of a bulk crystal in our DFT code (28 atoms): 8 s on 60 vCPUs (AMD EPYC).", "HSE06 band edges of a bulk crystal in our DFT code (12 atoms): 9 s on 16 vCPUs (AMD EPYC).", "r²SCAN+rVV10 relaxation of a slab in our DFT code, 7 runs (112 to 256 atoms): 75 to 1,074 s each on 16 vCPUs (AMD EPYC).", "r²SCAN+rVV10 single point of a slab in our DFT code, 7 runs (112 to 256 atoms): 58 to 382 s each on 16 vCPUs (AMD EPYC, Intel Xeon)."]}